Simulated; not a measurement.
{"series": "Adsorption of SiMe3(NMe2) on bixbyite In₂O₃(111)", "what_changes": "how the surface is ended", "about": "These values are gathered from the members' own records, and the series may have further members that aren't given here. A pair of members is compared in the methods that have both. The methods disagree on it if two put it in opposite orders, each by more than any stated margin, and it's otherwise too close to tell if one is within that margin. Signs are counted likewise. A percentage is null where the mean size is within the margin. Agreement between methods doesn't show that they're right.", "quantities": [{"quantity": "adsorption energy, in eV", "methods_and_checks": ["Plane-wave PAW DFT, with one adsorbate in a periodic slab's cell. A learned potential proposed the poses, r²SCAN+rVV10 relaxed the best, and the other functionals took its lowest structure, which they relaxed again on metals and left as it was elsewhere, so another form may be lower in them. Each value is for the lowest structure found in which the adsorbate stays whole, counted from the clean slab and the free adsorbate, and is negative for binding. A member that reacted in every start, or in effect in its lowest structure, is missing. Reactions weren't searched for and no barrier was calculated, so a member with no remark on a lower product may be only metastable too. Members can also differ in their cell, as each one's coverage shows, and unlike surfaces in their slab's thickness and in how fully they're ended."], "members": [{"member": "bare bixbyite In₂O₃(111)", "note": "0.6 per nm²; N bonded to the surface's In at 2.44 Å; its class is unchecked against measurements", "r²SCAN+rVV10": -1.44, "rev-vdW-DF2": -1.11, "RPBE-D3": -1.06, "HSE06-D3": -1.46, "ωB97M-V": -1.5}, {"member": "fluorinated bixbyite In₂O₃(111), with 3.4 bridging F per nm²", "note": "0.6 per nm²; N bonded to the surface's In at 2.52 Å; its class is unchecked against measurements; its own record has a doubt", "r²SCAN+rVV10": -1.38, "rev-vdW-DF2": -1.08, "RPBE-D3": -1.06, "HSE06-D3": -1.37, "ωB97M-V": -1.41}, {"member": "fluorinated bixbyite In₂O₃(111), with 10.1 F per nm²", "note": "0.6 per nm²; N bonded to the surface's In at 2.36 Å; its class is unchecked against measurements", "r²SCAN+rVV10": -1.44, "rev-vdW-DF2": -1.25, "RPBE-D3": -1.19, "HSE06-D3": -1.38, "ωB97M-V": -1.42}, {"member": "hydroxylated bixbyite In₂O₃(111), with 3.4 bridging OH per nm²", "note": "0.6 per nm²; N partly bonded to the surface's In at 2.71 Å; its class is unchecked against measurements", "r²SCAN+rVV10": -1.02, "rev-vdW-DF2": -0.73, "RPBE-D3": -0.8, "HSE06-D3": -1.03, "ωB97M-V": -1.05}], "agreement": {"margin": 0.05, "all methods": {"on_each_member's_sign": {"agree": 4, "disagree": 0}, "on_each_pair's_order": {"agree": 3, "disagree": 1, "too_close_to_tell": 2}}, "rev-vdW-DF2 against r²SCAN+rVV10": {"on_each_member's_sign": {"agree": 4, "disagree": 0}, "on_each_pair's_order": {"agree": 4, "disagree": 0, "too_close_to_tell": 2}, "mean_difference": 0.277, "mean_absolute_difference_as_percent_of_the_mean_size": 21.0, "mean_absolute_difference_in_changes_between_members_as_percent_of_their_mean_size": 32.6}, "RPBE-D3 against r²SCAN+rVV10": {"on_each_member's_sign": {"agree": 4, "disagree": 0}, "on_each_pair's_order": {"agree": 4, "disagree": 0, "too_close_to_tell": 2}, "mean_difference": 0.292, "mean_absolute_difference_as_percent_of_the_mean_size": 22.2, "mean_absolute_difference_in_changes_between_members_as_percent_of_their_mean_size": 41.7}, "HSE06-D3 against r²SCAN+rVV10": {"on_each_member's_sign": {"agree": 4, "disagree": 0}, "on_each_pair's_order": {"agree": 4, "disagree": 0, "too_close_to_tell": 2}, "mean_difference": 0.01, "mean_absolute_difference_as_percent_of_the_mean_size": 1.9, "mean_absolute_difference_in_changes_between_members_as_percent_of_their_mean_size": 19.7}, "ωB97M-V against r²SCAN+rVV10": {"on_each_member's_sign": {"agree": 4, "disagree": 0}, "on_each_pair's_order": {"agree": 4, "disagree": 0, "too_close_to_tell": 2}, "mean_difference": -0.025, "mean_absolute_difference_as_percent_of_the_mean_size": 2.7, "mean_absolute_difference_in_changes_between_members_as_percent_of_their_mean_size": 18.2}}}]}